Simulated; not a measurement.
{"material": "F-43m GaN(110) on R3c ZnSnO₃(11-20)", "family": "junctions of semiconductors and insulators", "design": {"substrate": "ZnSnO3", "film": "GaN F-43m", "fit": 1}, "method": "One abrupt interface between two stoichiometric slabs in vacuum, at 0 K, with the film strained to the substrate. Each crystal was relaxed beforehand in r²SCAN+rVV10 in VASP. The learned potential PET-MAD ranked its faces and endings, and with D3 chose the arrangement, and but for a ferromagnet set the film's thinning and inner displacements and each slab's far face, which DFT holds as they are. r²SCAN+rVV10 in our DFT code (PAW, 480 eV, dipole correction) relaxed up to 6 Å on each side of the interface, and the same atoms of each slab alone, for up to three pairs of endings. The values are those of the pair with the highest work of separation less what its two cuts cost in the potential. Band edges are those of the unstrained bulk crystals in HSE06, plus any spin–orbit shift from r²SCAN in VASP, lined up by the atoms' potentials in each slab's middle, and followed to the interface along any field there.", "check_against_measurements": {"summary": "The valence offsets were compared with published measurements on 103 pairs, whatever face was measured, and the conduction offsets on 40, many of them derived from measured gaps. They were 0.91 and 0.93 eV off (root mean square). Half of the valence offsets were within 0.38 eV, but 19 missed by over 1 eV, and the worst by 3.9 eV. Sorted afterwards, those with a face that is said to be made neutral by a partly filled plane, or with a warning of a field, did no better than predicting no change, and those with a gap of over 6 eV were about 1.2 eV off. The work and the dipole are unchecked. About a fifth of the library was added after this comparison: most of its magnets, ordered alloys and semimetals, every crystal of over 24 atoms, and those with Pr, Nd or a noble gas.", "properties": {"valence offset": {"bar": "missed, with a mean error in a change of 0.92 eV, against a bar of 0.35 and 1.76 for predicting no change", "least_change_taken_as_resolved": "0.95 eV"}, "conduction offset": {"bar": "missed, with a mean error in a change of 0.70 eV, against a bar of 0.35 and 1.42 for predicting no change", "least_change_taken_as_resolved": "0.95 eV"}}}, "known_limit": "Our DFT code often warns that a k-mesh, which is shifted off Γ, lacks the crystal's symmetry. For 107 bulk crystals with that warning, the HSE06 gaps were within 0.1 eV of VASP's. Its effect on the slabs is untested.", "warnings": ["Nothing tests whether the two crystals would react, or whether this interface could be grown. Other faces, endings or oxygen contents can give very different values."], "caution": "Some of these results are doubtful; see the notes after them.", "substrate": {"formula": "ZnSnO3", "space_group": "R3c", "lattice_lengths_A": [5.268, 5.268, 13.991], "face": "(11-20)", "cells_in_the_ending": 1, "outer_planes_before_relaxing": "O₃, Zn₂Sn₂ at 1.0 Å, O₃ at 1.9 Å, O₃ at 2.8 Å", "hse06_gap_eV": 3.15, "spin_orbit_coupling_included": true, "bare_ionisation_energy_eV": 8.79, "bare_electron_affinity_eV": 5.64}, "film": {"formula": "GaN", "space_group": "F-43m", "lattice_lengths_A": [4.497, 4.497, 4.497], "face": "(110)", "cells_in_the_ending": 1, "outer_planes_before_relaxing": "GaN, GaN at 1.6 Å", "hse06_gap_eV": 3.0, "spin_orbit_coupling_included": true, "bare_ionisation_energy_eV": 6.61, "bare_electron_affinity_eV": 3.61}, "fit": "3 cells of GaN(110) on 1 of ZnSnO₃(11-20), with [1-1-2] along [1-10-1], in 42.6 Å² and 142 atoms; the film is strained by +3.7% and −4.3% in the plane and +1.1% along its normal", "values": {"valence_offset_eV": 0.95, "conduction_offset_eV": 0.81, "work_of_separation_J_per_m2": 2.41, "shortest_distance_across_A": 1.85, "interface_dipole_eV": -1.22, "alignment": "staggered (type II), with the lower conduction edge in ZnSnO₃ and the higher valence edge in GaN"}, "standard_errors": {}, "definitions": {"valence_offset_eV": "The film's valence edge less the substrate's.", "conduction_offset_eV": "The film's conduction edge less the substrate's.", "work_of_separation_J_per_m2": "The energy to part the interface into two relaxed slabs, with the film still strained.", "shortest_distance_across_A": "The shortest distance between an atom of the substrate and one of the film.", "interface_dipole_eV": "How far joining raises the film's levels against the substrate's, from where a common vacuum level puts them."}, "search": ["the learned potential PET-MAD, with D3's dispersion, relaxed 32 placings, and has a work of separation of 2.32 J/m² for this one", "ZnSnO₃ ends, before relaxing and in one cell of its face, in O₃, Zn₂Sn₂ at 1.0 Å, O₃ at 1.9 Å, O₃ at 2.8 Å", "GaN ends, before relaxing and in one cell of its face, in GaN, GaN at 1.6 Å"], "other_endings": [], "bonding": "shortest distance across 1.85 Å (Ga–O, the film's atom first); contacts within 1.17 times their covalent radii and 0.7 Å of both atoms' shortest: Ga–O 7.1 per nm² at 1.85–1.91 Å, N–Sn 2.4 per nm² at 2.13 Å, N–Zn 4.7 per nm² at 2.18–2.23 Å", "structure": {"cell_A": [[5.568, 0.0, 0.0], [0.584, 7.642, 0.0], [0.0, 0.0, 50.4]], "symbols": "O O O Zn Zn Sn Sn O O O O O O Zn Zn Sn Sn O O O O O O Zn Zn Sn Sn O O O O O O Zn Zn Sn Sn O O O O O O Zn Zn Sn Sn O O O O O O Zn Zn Sn Sn O O O O O O Zn Zn Sn Sn O O O Ga N Ga N Ga N Ga N Ga N Ga N Ga N Ga N Ga N Ga N Ga N Ga N Ga N Ga N Ga N Ga N Ga N Ga N Ga N Ga N Ga N Ga N Ga N Ga N Ga N Ga N Ga N Ga N Ga N Ga N Ga N Ga N Ga N Ga N Ga N Ga N", "substrate_atoms": 70, "positions_from_the_learned_potential_A": [[4.34, 4.9, 6.84], [0.67, 2.05, 7.15], [2.63, 7.43, 7.22], [0.09, 0.1, 7.85], [5.42, 3.66, 7.72], [2.41, 1.66, 8.04], [2.92, 5.56, 7.97], [2.57, 3.58, 8.66], [0.97, 5.89, 8.65], [4.17, 0.98, 8.84], [1.39, 0.93, 9.65], [3.76, 5.89, 9.78], [5.27, 3.55, 9.77], [3.11, 3.84, 10.56], [3.41, 7.62, 10.61], [5.67, 5.47, 10.49], [5.32, 1.67, 10.55], [5.53, 7.38, 11.28], [3.46, 2.05, 11.38], [1.68, 4.78, 11.58], [4.46, 4.78, 12.15], [0.67, 2.05, 12.34], [2.76, 7.38, 12.43], [6.15, 7.64, 13.18], [5.86, 3.82, 13.18], [2.55, 1.66, 13.18], [2.84, 5.48, 13.18], [2.47, 3.56, 13.94], [0.96, 5.88, 14.03], [4.16, 0.96, 14.22], [1.38, 0.96, 14.78], [3.74, 5.88, 14.97], [5.25, 3.56, 15.07], [3.08, 3.82, 15.82], [3.37, 7.64, 15.82], [5.63, 5.48, 15.82], [5.33, 1.66, 15.82], [5.55, 7.38, 16.57], [3.45, 2.05, 16.66], [1.67, 4.78, 16.86], [4.46, 4.78, 17.42], [0.67, 2.05, 17.61], [2.76, 7.38, 17.7], [6.15, 7.64, 18.45], [5.86, 3.82, 18.45], [2.55, 1.66, 18.45], [2.84, 5.48, 18.45], [2.47, 3.56, 19.2], [0.96, 5.88, 19.3], [4.15, 0.9, 19.49], [1.35, 0.98, 20.0], [3.78, 5.87, 20.22], [5.26, 3.56, 20.32], [3.08, 3.89, 21.14], [3.34, 7.62, 20.89], [5.61, 5.45, 21.15], [5.31, 1.66, 21.06], [5.96, 7.37, 21.86], [3.37, 2.0, 21.75], [1.69, 4.87, 22.17], [4.27, 4.75, 22.69], [0.6, 2.27, 22.81], [3.54, 7.3, 22.86], [5.45, 7.37, 23.77], [5.32, 3.61, 24.04], [2.33, 1.52, 23.42], [2.52, 5.75, 23.79], [3.44, 2.76, 24.45], [0.48, 5.51, 24.5], [1.25, 0.16, 24.5], [3.32, 0.97, 43.35], [1.64, 0.23, 43.56], [0.71, 0.86, 41.98], [4.42, 0.23, 41.94], [3.5, 0.86, 40.31], [3.67, 2.79, 40.34], [0.73, 0.85, 38.73], [4.42, 0.24, 38.73], [3.51, 0.85, 37.12], [3.68, 2.78, 37.12], [4.83, 5.95, 35.51], [4.42, 0.24, 35.51], [3.51, 0.85, 33.91], [1.63, 0.24, 33.91], [0.73, 0.85, 32.3], [4.42, 0.24, 32.3], [3.51, 0.85, 30.68], [3.68, 2.78, 30.71], [0.71, 0.85, 29.12], [4.4, 0.24, 29.07], [3.47, 0.85, 27.42], [3.66, 2.78, 27.52], [0.56, 0.94, 26.05], [4.37, 0.2, 25.84], [1.86, 6.07, 43.35], [5.74, 5.32, 43.56], [4.81, 5.96, 41.98], [2.95, 5.33, 41.94], [2.04, 5.95, 40.31], [1.62, 0.24, 40.34], [4.83, 5.95, 38.73], [2.95, 5.33, 38.73], [2.04, 5.95, 37.12], [1.63, 0.24, 37.12], [2.78, 3.4, 35.51], [2.95, 5.33, 35.51], [2.04, 5.95, 33.91], [5.73, 5.33, 33.91], [4.83, 5.95, 32.3], [2.95, 5.33, 32.3], [2.06, 5.95, 30.68], [1.63, 0.23, 30.71], [4.85, 5.96, 29.11], [2.98, 5.33, 29.06], [2.1, 5.97, 27.43], [1.61, 0.24, 27.51], [4.96, 5.95, 26.0], [3.11, 5.29, 25.79], [5.37, 3.52, 43.35], [3.69, 2.78, 43.56], [2.76, 3.41, 41.98], [0.9, 2.78, 41.94], [5.55, 3.41, 40.31], [5.73, 5.34, 40.34], [2.78, 3.4, 38.73], [0.9, 2.78, 38.73], [5.56, 3.4, 37.12], [5.73, 5.33, 37.12], [0.73, 0.85, 35.51], [0.9, 2.78, 35.51], [5.56, 3.4, 33.91], [3.68, 2.78, 33.91], [2.78, 3.4, 32.3], [0.9, 2.78, 32.3], [5.56, 3.4, 30.7], [5.75, 5.33, 30.71], [2.76, 3.4, 29.11], [0.89, 2.78, 29.1], [5.54, 3.4, 27.49], [5.82, 5.31, 27.56], [2.65, 3.4, 25.99], [0.81, 2.83, 25.85]], "relaxed_positions_A": [[4.34, 4.9, 6.84], [0.67, 2.05, 7.15], [2.63, 7.43, 7.22], [0.09, 0.1, 7.85], [5.42, 3.66, 7.72], [2.41, 1.66, 8.04], [2.92, 5.56, 7.97], [2.57, 3.58, 8.66], [0.97, 5.89, 8.65], [4.17, 0.98, 8.84], [1.39, 0.93, 9.65], [3.76, 5.89, 9.78], [5.27, 3.55, 9.77], [3.11, 3.84, 10.56], [3.41, 7.62, 10.61], [5.67, 5.47, 10.49], [5.32, 1.67, 10.55], [5.53, 7.38, 11.28], [3.46, 2.05, 11.38], [1.68, 4.78, 11.58], [4.46, 4.78, 12.15], [0.67, 2.05, 12.34], [2.76, 7.38, 12.43], [6.15, 7.64, 13.18], [5.86, 3.82, 13.18], [2.55, 1.66, 13.18], [2.84, 5.48, 13.18], [2.47, 3.56, 13.94], [0.96, 5.88, 14.03], [4.16, 0.96, 14.22], [1.38, 0.96, 14.78], [3.74, 5.88, 14.97], [5.25, 3.56, 15.07], [3.08, 3.82, 15.82], [3.37, 7.64, 15.82], [5.63, 5.48, 15.82], [5.33, 1.66, 15.82], [5.55, 7.38, 16.57], [3.45, 2.05, 16.66], [1.67, 4.78, 16.86], [4.46, 4.78, 17.42], [0.67, 2.05, 17.61], [2.76, 7.38, 17.7], [6.15, 7.64, 18.45], [5.86, 3.82, 18.45], [2.55, 1.66, 18.45], [2.84, 5.48, 18.45], [2.47, 3.56, 19.2], [0.96, 5.88, 19.3], [4.15, 0.91, 19.49], [1.35, 0.98, 20.01], [3.78, 5.87, 20.21], [5.27, 3.56, 20.33], [3.08, 3.9, 21.15], [3.32, 7.61, 20.9], [5.61, 5.45, 21.15], [5.3, 1.66, 21.06], [5.97, 7.37, 21.86], [3.37, 2.01, 21.75], [1.69, 4.88, 22.17], [4.27, 4.76, 22.68], [0.59, 2.27, 22.8], [3.55, 7.3, 22.86], [5.45, 7.38, 23.76], [5.32, 3.61, 24.03], [2.33, 1.52, 23.42], [2.52, 5.76, 23.79], [3.44, 2.75, 24.46], [0.48, 5.51, 24.5], [1.25, 0.17, 24.5], [3.32, 0.97, 43.35], [1.64, 0.23, 43.56], [0.71, 0.86, 41.98], [4.42, 0.23, 41.94], [3.5, 0.86, 40.32], [3.67, 2.79, 40.34], [0.73, 0.86, 38.73], [4.42, 0.24, 38.73], [3.51, 0.86, 37.12], [3.68, 2.78, 37.12], [4.83, 5.95, 35.51], [4.42, 0.24, 35.51], [3.51, 0.86, 33.91], [1.63, 0.24, 33.91], [0.73, 0.86, 32.3], [4.42, 0.24, 32.3], [3.51, 0.85, 30.69], [3.68, 2.79, 30.7], [0.71, 0.85, 29.11], [4.4, 0.24, 29.07], [3.47, 0.85, 27.42], [3.65, 2.78, 27.51], [0.56, 0.94, 26.04], [4.37, 0.2, 25.84], [1.86, 6.07, 43.35], [5.74, 5.32, 43.56], [4.81, 5.96, 41.98], [2.95, 5.33, 41.94], [2.04, 5.95, 40.32], [1.62, 0.24, 40.34], [4.83, 5.95, 38.73], [2.95, 5.33, 38.73], [2.04, 5.95, 37.12], [1.63, 0.24, 37.12], [2.78, 3.4, 35.51], [2.95, 5.33, 35.51], [2.04, 5.95, 33.91], [5.73, 5.33, 33.91], [4.83, 5.95, 32.3], [2.95, 5.33, 32.3], [2.06, 5.95, 30.68], [1.63, 0.23, 30.7], [4.85, 5.96, 29.11], [2.98, 5.33, 29.06], [2.1, 5.97, 27.43], [1.61, 0.24, 27.51], [4.96, 5.95, 26.0], [3.11, 5.3, 25.79], [5.37, 3.52, 43.35], [3.69, 2.78, 43.56], [2.76, 3.41, 41.98], [0.9, 2.78, 41.94], [5.55, 3.41, 40.32], [5.73, 5.34, 40.34], [2.78, 3.4, 38.73], [0.9, 2.78, 38.73], [5.56, 3.4, 37.12], [5.73, 5.33, 37.12], [0.73, 0.86, 35.51], [0.9, 2.78, 35.51], [5.56, 3.4, 33.91], [3.68, 2.78, 33.91], [2.78, 3.4, 32.3], [0.9, 2.78, 32.3], [5.56, 3.4, 30.7], [5.75, 5.33, 30.71], [2.76, 3.4, 29.11], [0.88, 2.78, 29.1], [5.53, 3.4, 27.49], [5.82, 5.31, 27.56], [2.65, 3.4, 25.99], [0.8, 2.84, 25.83]], "largest_force_eV_per_A": 0.018}, "notes_on_the_results": {"warnings": ["The interface has rearranged, moving an atom of O in ZnSnO₃ by 3.0 Å. The work includes that, and another search could end elsewhere."]}, "run_times": ["structure search with the learned potential PET-MAD and D3 (142 atoms): 416 s on 16 vCPUs (AMD EPYC).", "r²SCAN+rVV10 potentials and edges of a bulk crystal in our DFT code, 2 runs (2 to 10 atoms): 6 to 10 s each on 16 vCPUs (AMD EPYC).", "HSE06 band edges of a bulk crystal in our DFT code, 2 runs (2 to 10 atoms): 4 to 19 s each on 16 vCPUs (AMD EPYC).", "r²SCAN+rVV10 relaxation of a slab in our DFT code, 3 runs (70 to 142 atoms): 40 to 138 s each on 16 vCPUs (AMD EPYC, Intel Xeon).", "r²SCAN+rVV10 single point of a slab in our DFT code, 3 runs (70 to 142 atoms): 36 to 171 s each on 16 vCPUs (AMD EPYC, Intel Xeon)."]}